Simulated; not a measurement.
{"formula": "Hf4Ni7Ge6", "space_group": "Im-3m", "property": "magnetic ground state among collinear orders", "method": {"name": "r²SCAN", "program": "dft", "known_error": "On metals of V to Ni other than oxides and halides in our tests, it told rightly whether a magnet has a net moment or is an antiferromagnet in 82 of 96, made strong magnets' net moments 14% too large on average, and gave moments to 13 of 22 that have no magnetic order. Its competing phases and elements may have used any of our builds. Put on one zero, their energies agreed within 0.13 meV per atom in nine of ten, but about one magnetic run in fifty ended in another state."}, "notes": ["The moments are spins alone, and a site's is that within a sphere whose radius is about 0.4 of its atom's shortest bond.", "A label such as Ni1 counts that element's sites, in the structure's order.", "The values with spin–orbit coupling rest on a further run, with no atom moved and the spins started along c. All the others leave it out.", "Moments that are too large can reverse the polarisation's sign, as they do in iron.", "In our tests r²SCAN made most magnetic metals' net moments too large, a few by over half. A weak moment can be several times too large, and even a large one may not be real."], "caution": "Some of these results are doubtful; see the notes after them.", "structure": {"cell": {"a": 7.85}, "sites": [["Hf", "8c", 0.25, 0.25, 0.25], ["Ni", "2a", 0, 0, 0], ["Ni", "12d", 0.25, 0, 0.5], ["Ge", "12e", 0.3158, 0, 0]], "relaxed_in": "r²SCAN", "starting_structure": "a guess, made by putting other elements into another crystal's structure, and relaxing or resizing it with learned potentials"}, "values": {"magnetic_order": "ferromagnetic", "kind_of_order_is_decided_in_this_method": true, "net_moment_μB_per_formula_unit": 2.91, "magnetisation_T": 0.14, "site_moments_μB": {"Hf": 0.09, "Ni1": 0.24, "Ni2": 0.33}, "spin_polarisation_at_fermi_level_percent": -21, "with_spin_orbit": {"sizes_of_spin_moments_μB": {"Ni": 0.28}, "net_spin_moment_μB_per_formula_unit": 2.55}, "without_it_on_the_same_k_points": {"sizes_of_spin_moments_μB": {"Ni": 0.29}, "net_spin_moment_μB_per_formula_unit": 2.63}, "list_of_orders": [{"order": "parallel spins", "energy_meV_per_magnetic_atom": 0}, {"order": "no moments", "energy_meV_per_magnetic_atom": 6.0}]}, "ground_state": {"method": "r²SCAN", "program": "dft", "energy_above_hull_meV_per_atom": 68}, "notes_on_the_results": {"notes": ["By their coarse meshes of k-points, the list's energies can be several meV off.", "The polarisation is averaged over about 0.1 eV, and is negative since it favours the minority spin.", "DFT often gives a metal weak moments that the real one lacks, so this one's may not be real.", "This is the lowest state found from eight collinear starts. The list's distances and energies, per Ni, are from rougher runs with fewer k-points, on the structure relaxed from parallel spins. With the full k-points, and relaxed only where that promised a gain, the best other state lies 6.4 meV per Ni higher."]}}